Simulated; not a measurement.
{"material": "Fm-3m Rb₂O(100) on F-43m GaSb(110)", "family": "junctions of semiconductors and insulators", "design": {"substrate": "GaSb", "film": "Rb2O", "fit": 1}, "method": "One abrupt interface between two stoichiometric slabs in vacuum, at 0 K, with the film strained to the substrate. Each crystal was relaxed beforehand in r²SCAN+rVV10 in VASP. The learned potential PET-MAD ranked its faces and endings, and with D3 chose the arrangement, and but for a ferromagnet set the film's thinning and inner displacements and each slab's far face, which DFT holds as they are. r²SCAN+rVV10 in our DFT code (PAW, 480 eV, dipole correction) relaxed up to 6 Å on each side of the interface, and the same atoms of each slab alone, for up to three pairs of endings. The values are those of the pair with the highest work of separation less what its two cuts cost in the potential. Band edges are those of the unstrained bulk crystals in HSE06, plus any spin–orbit shift from r²SCAN in VASP, lined up by the atoms' potentials in each slab's middle, and followed to the interface along any field there.", "check_against_measurements": {"summary": "The valence offsets were compared with published measurements on 103 pairs, whatever face was measured, and the conduction offsets on 40, many of them derived from measured gaps. They were 0.91 and 0.93 eV off (root mean square). Half of the valence offsets were within 0.38 eV, but 19 missed by over 1 eV, and the worst by 3.9 eV. Sorted afterwards, those with a face that is said to be made neutral by a partly filled plane, or with a warning of a field, did no better than predicting no change, and those with a gap of over 6 eV were about 1.2 eV off. The work and the dipole are unchecked. About a fifth of the library was added after this comparison: most of its magnets, ordered alloys and semimetals, every crystal of over 24 atoms, and those with Pr, Nd or a noble gas.", "properties": {"valence offset": {"bar": "missed, with a mean error in a change of 0.92 eV, against a bar of 0.35 and 1.76 for predicting no change", "least_change_taken_as_resolved": "0.95 eV"}, "conduction offset": {"bar": "missed, with a mean error in a change of 0.70 eV, against a bar of 0.35 and 1.42 for predicting no change", "least_change_taken_as_resolved": "0.95 eV"}}}, "known_limit": "An outer plane is only partly filled on Rb₂O(100) (which keeps Rb of a plane of Rb₂). Such a face's bare levels may be far from a real surface's, and so may the line-up where the crystals hardly bond. The comparison with measurements didn't count these among its partly filled polar planes. Our DFT code often warns that a k-mesh, which is shifted off Γ, lacks the crystal's symmetry. For 107 bulk crystals with that warning, the HSE06 gaps were within 0.1 eV of VASP's. Its effect on the slabs is untested.", "warnings": ["Nothing tests whether the two crystals would react, or whether this interface could be grown. Other faces, endings or oxygen contents can give very different values."], "caution": "Some of these results are doubtful; see the notes after them.", "substrate": {"formula": "GaSb", "space_group": "F-43m", "lattice_lengths_A": [6.11, 6.11, 6.11], "face": "(110)", "cells_in_the_ending": 1, "outer_planes_before_relaxing": "GaSb, GaSb at 2.2 Å", "hse06_gap_eV": 0.61, "spin_orbit_coupling_included": true, "bare_ionisation_energy_eV": 4.56, "bare_electron_affinity_eV": 3.94}, "film": {"formula": "Rb2O", "space_group": "Fm-3m", "lattice_lengths_A": [6.706, 6.706, 6.706], "face": "(100)", "cells_in_the_ending": 1, "outer_planes_before_relaxing": "Rb, O at 1.7 Å", "hse06_gap_eV": 2.75, "spin_orbit_coupling_included": true, "bare_ionisation_energy_eV": 2.15, "bare_electron_affinity_eV": -0.6}, "fit": "6 cells of Rb₂O(100) on 5 of GaSb(110), with [01-3] along [1-11], in 132.0 Å² and 218 atoms; the film is strained by +1.9% and −4.0% in the plane and +0.4% along its normal", "values": {"valence_offset_eV": -0.1, "conduction_offset_eV": 2.04, "work_of_separation_J_per_m2": 0.32, "shortest_distance_across_A": 3.62, "interface_dipole_eV": -2.51, "alignment": "between types I and II, as the two valence edges are nearly level"}, "standard_errors": {"valence_offset_eV": 0.2, "conduction_offset_eV": 0.2}, "definitions": {"valence_offset_eV": "The film's valence edge less the substrate's.", "conduction_offset_eV": "The film's conduction edge less the substrate's.", "work_of_separation_J_per_m2": "The energy to part the interface into two relaxed slabs, with the film still strained.", "shortest_distance_across_A": "The shortest distance between an atom of the substrate and one of the film.", "interface_dipole_eV": "How far joining raises the film's levels against the substrate's, from where a common vacuum level puts them.", "standard_errors": "Rough allowances for tied endings, a field in a slab or charge in r²SCAN's bands. They aren't statistical, and leave out the method's own error."}, "search": ["the learned potential PET-MAD, with D3's dispersion, relaxed 32 placings, and has a work of separation of 0.43 J/m² for this one", "GaSb ends, before relaxing and in one cell of its face, in GaSb, GaSb at 2.2 Å", "Rb₂O ends, before relaxing and in one cell of its face, in Rb, O at 1.7 Å"], "other_endings": [], "bonding": "shortest distance across 3.62 Å (Rb–Sb, the film's atom first); contacts within 1.17 times their covalent radii and 0.7 Å of both atoms' shortest: Rb–Sb 6.1 per nm² at 3.62–4.19 Å, Rb–Ga 1.5 per nm² at 3.88–3.98 Å", "structure": {"cell_A": [[-8.64, 6.11, 0.0], [-4.32, -12.219, 0.0], [0.0, 0.0, 60.48]], "symbols": "Ga Sb Ga Sb Ga Sb Ga Sb Ga Sb Ga Sb Ga Sb Ga Sb Ga Sb Ga Sb Ga Sb Ga Sb Ga Sb Ga Sb Ga Sb Ga Sb Ga Sb Ga Sb Ga Sb Ga Sb Ga Sb Ga Sb Ga Sb Ga Sb Ga Sb Ga Sb Ga Sb Ga Sb Ga Sb Ga Sb Ga Sb Ga Sb Ga Sb Ga Sb Ga Sb Ga Sb Ga Sb Ga Sb Ga Sb Ga Sb Ga Sb Ga Sb Ga Sb Ga Sb Ga Sb Ga Sb Ga Sb Ga Sb Ga Sb Ga Sb Ga Sb Ga Sb Ga Sb Ga Sb Ga Sb Rb O Rb Rb O Rb Rb O Rb Rb O Rb Rb O Rb Rb O Rb Rb O Rb Rb O Rb Rb O Rb Rb O Rb Rb O Rb Rb O Rb Rb O Rb Rb O Rb Rb O Rb Rb O Rb Rb O Rb Rb O Rb Rb O Rb Rb O Rb Rb O Rb Rb O Rb Rb O Rb Rb O Rb Rb O Rb Rb O Rb Rb O Rb Rb O Rb Rb O Rb Rb O Rb Rb O Rb Rb O Rb Rb O Rb Rb O Rb Rb O Rb Rb O Rb", "substrate_atoms": 110, "positions_from_the_learned_potential_A": [[-4.33, -5.65, 8.58], [-6.49, -4.37, 7.8], [-6.48, -3.08, 10.14], [-4.32, -1.54, 10.27], [-8.64, -6.1, 12.41], [-6.48, -4.56, 12.38], [-6.48, -3.05, 14.56], [-8.64, -1.53, 14.56], [-8.64, -6.11, 16.72], [-6.48, -4.58, 16.72], [-6.48, -3.05, 18.88], [-8.64, -1.53, 18.88], [-8.64, -6.11, 21.04], [-6.48, -4.58, 21.04], [-6.48, -3.05, 23.2], [-8.64, -1.53, 23.2], [-8.64, -6.09, 25.33], [-6.47, -4.58, 25.37], [-6.48, -3.07, 27.56], [-8.66, -1.57, 27.49], [-8.65, -5.66, 29.17], [-6.48, -4.36, 29.91], [-4.33, 0.46, 8.58], [-6.49, 1.74, 7.8], [-6.48, 3.03, 10.14], [-8.64, -7.65, 10.27], [-8.64, 0.01, 12.41], [-6.48, 1.55, 12.38], [-6.48, 3.05, 14.56], [-8.64, 4.58, 14.56], [-8.64, 0.0, 16.72], [-6.48, 1.53, 16.72], [-6.48, 3.05, 18.88], [-8.64, 4.58, 18.88], [-8.64, 0.0, 21.04], [-6.48, 1.53, 21.04], [-6.48, 3.05, 23.2], [-8.64, 4.58, 23.2], [-8.65, 0.0, 25.34], [-6.48, 1.53, 25.37], [-6.5, 3.06, 27.54], [-8.65, 4.59, 27.5], [-8.62, 0.42, 29.14], [-6.51, 1.75, 29.88], [-8.65, 0.46, 8.58], [-2.17, -4.37, 7.8], [-2.16, -3.08, 10.14], [-8.64, 4.57, 10.27], [-4.32, -6.1, 12.41], [-2.16, -4.56, 12.38], [-2.16, -3.05, 14.56], [-4.32, -1.53, 14.56], [-4.32, -6.11, 16.72], [-2.16, -4.58, 16.72], [-2.16, -3.05, 18.88], [-4.32, -1.53, 18.88], [-4.32, -6.11, 21.04], [-2.16, -4.58, 21.04], [-2.16, -3.05, 23.2], [-4.32, -1.53, 23.2], [-4.31, -6.11, 25.34], [-2.16, -4.57, 25.38], [-2.14, -3.09, 27.59], [-4.32, -1.56, 27.48], [-4.31, -5.67, 29.18], [-2.12, -4.42, 29.92], [-4.33, -11.76, 8.58], [-6.49, -10.48, 7.8], [-6.48, -9.19, 10.14], [-4.32, -7.65, 10.27], [-4.32, 0.01, 12.41], [-6.48, -10.67, 12.38], [-6.48, -9.16, 14.56], [-8.64, -7.64, 14.56], [-4.32, 0.0, 16.72], [-2.16, 1.53, 16.72], [-6.48, -9.16, 18.88], [-8.64, -7.64, 18.88], [-4.32, 0.0, 21.04], [-2.16, 1.53, 21.04], [-6.48, -9.16, 23.2], [-8.64, -7.64, 23.2], [-4.32, 0.01, 25.33], [-6.48, -10.67, 25.38], [-6.5, -9.18, 27.59], [-8.66, -7.63, 27.49], [-4.37, 0.43, 29.12], [-6.55, -10.51, 29.92], [-8.65, -5.65, 8.58], [-10.81, -4.37, 7.8], [-10.8, -3.08, 10.14], [-8.64, -1.54, 10.27], [-4.32, -12.2, 12.41], [-10.8, -4.56, 12.38], [-10.8, -3.05, 14.56], [-4.32, -7.64, 14.56], [0.0, 0.0, 16.72], [-10.8, -4.58, 16.72], [-10.8, -3.05, 18.88], [-4.32, -7.64, 18.88], [0.0, 0.0, 21.04], [-10.8, -4.58, 21.04], [-10.8, -3.05, 23.2], [-4.32, -7.64, 23.2], [-4.32, -12.2, 25.33], [-10.81, -4.57, 25.39], [-10.81, -3.12, 27.63], [-4.32, -7.67, 27.51], [-4.35, -11.79, 29.22], [-10.82, -4.43, 30.02], [-10.85, -4.66, 52.68], [-3.32, -8.75, 51.17], [-9.8, -1.62, 49.81], [-10.88, -4.67, 49.34], [-8.72, -3.66, 47.81], [-10.88, -4.68, 46.16], [-9.8, -1.62, 46.15], [-3.31, -8.75, 44.47], [-9.8, -1.62, 42.79], [-10.88, -4.68, 42.79], [-8.71, -3.66, 41.1], [-10.88, -4.68, 39.43], [-9.8, -1.62, 39.42], [-3.34, -8.76, 37.82], [-9.85, -1.63, 36.19], [-10.87, -4.68, 35.78], [-8.75, -3.65, 34.46], [-9.56, -1.54, 32.81], [-8.69, 1.45, 52.68], [-1.16, -2.64, 51.17], [-7.64, 4.49, 49.81], [-8.72, 1.44, 49.34], [-6.56, 2.45, 47.81], [-8.72, 1.43, 46.16], [-7.64, 4.49, 46.15], [-1.15, -2.64, 44.47], [-7.64, 4.49, 42.79], [-8.72, 1.43, 42.79], [-6.55, 2.45, 41.1], [-8.72, 1.43, 39.43], [-7.64, 4.49, 39.42], [-1.15, -2.64, 37.82], [-7.61, 4.49, 36.18], [-8.74, 1.43, 35.69], [-6.52, 2.5, 34.5], [-7.77, 4.28, 32.78], [-2.21, -0.59, 52.68], [-3.32, 1.44, 51.17], [-5.48, -9.77, 49.81], [-2.24, -0.6, 49.34], [-4.4, -11.8, 47.81], [-2.24, -0.6, 46.16], [-5.48, -9.77, 46.15], [-3.31, 1.43, 44.47], [-5.48, -9.77, 42.79], [-2.24, -0.6, 42.79], [-4.39, -11.8, 41.1], [-2.24, -0.6, 39.43], [-5.48, -9.77, 39.42], [-3.32, 1.43, 37.82], [-5.51, -9.81, 36.21], [-2.2, -0.63, 35.71], [-4.34, -11.81, 34.42], [-4.9, -9.47, 32.99], [-8.69, -8.73, 52.68], [-9.8, -6.71, 51.17], [-7.64, -5.69, 49.81], [-8.72, -8.75, 49.34], [-6.56, -7.73, 47.81], [-8.72, -8.75, 46.16], [-7.64, -5.69, 46.15], [-9.79, -6.71, 44.47], [-7.64, -5.69, 42.79], [-8.72, -8.75, 42.79], [-6.55, -7.73, 41.1], [-8.72, -8.75, 39.43], [-7.64, -5.69, 39.42], [-9.78, -6.71, 37.84], [-7.6, -5.66, 36.23], [-8.7, -8.72, 35.84], [-6.56, -7.7, 34.54], [-8.07, -5.9, 32.97], [-4.37, -6.7, 52.68], [-5.48, -4.67, 51.17], [-3.32, -3.66, 49.81], [-4.4, -6.71, 49.34], [-2.24, -5.69, 47.81], [-4.4, -6.71, 46.16], [-3.32, -3.66, 46.15], [-5.47, -4.68, 44.47], [-3.32, -3.66, 42.79], [-4.4, -6.71, 42.79], [-2.23, -5.69, 41.1], [-4.4, -6.71, 39.43], [-3.32, -3.66, 39.42], [-5.47, -4.66, 37.83], [-3.31, -3.65, 36.23], [-4.41, -6.72, 35.85], [-2.29, -5.77, 34.48], [-3.92, -3.85, 33.02], [-6.53, -2.62, 52.68], [-7.64, -0.6, 51.17], [-5.48, 0.42, 49.81], [-6.56, -2.64, 49.34], [-4.4, -1.62, 47.81], [-6.56, -2.64, 46.16], [-5.48, 0.42, 46.15], [-7.63, -0.6, 44.47], [-5.48, 0.42, 42.79], [-6.56, -2.64, 42.79], [-4.39, -1.62, 41.1], [-6.56, -2.64, 39.43], [-5.48, 0.42, 39.42], [-7.66, -0.6, 37.83], [-5.52, 0.43, 36.25], [-6.62, -2.59, 35.79], [-4.44, -1.6, 34.59], [-4.95, 0.67, 33.03]], "relaxed_positions_A": [[-4.33, -5.65, 8.58], [-6.49, -4.37, 7.8], [-6.48, -3.08, 10.14], [-4.32, -1.54, 10.27], [-8.64, -6.1, 12.41], [-6.48, -4.56, 12.38], [-6.48, -3.05, 14.56], [-8.64, -1.53, 14.56], [-8.64, -6.11, 16.72], [-6.48, -4.58, 16.72], [-6.48, -3.05, 18.88], [-8.64, -1.53, 18.88], [-8.64, -6.11, 21.04], [-6.48, -4.58, 21.04], [-6.48, -3.05, 23.2], [-8.64, -1.53, 23.2], [-8.64, -6.09, 25.33], [-6.48, -4.58, 25.38], [-6.48, -3.08, 27.57], [-8.65, -1.57, 27.49], [-8.64, -5.61, 29.15], [-6.46, -4.35, 29.93], [-4.33, 0.46, 8.58], [-6.49, 1.74, 7.8], [-6.48, 3.03, 10.14], [-8.64, -7.65, 10.27], [-8.64, 0.01, 12.41], [-6.48, 1.55, 12.38], [-6.48, 3.05, 14.56], [-8.64, 4.58, 14.56], [-8.64, 0.0, 16.72], [-6.48, 1.53, 16.72], [-6.48, 3.05, 18.88], [-8.64, 4.58, 18.88], [-8.64, 0.0, 21.04], [-6.48, 1.53, 21.04], [-6.48, 3.05, 23.2], [-8.64, 4.58, 23.2], [-8.65, 0.01, 25.34], [-6.49, 1.54, 25.38], [-6.49, 3.06, 27.56], [-8.65, 4.59, 27.5], [-8.62, 0.46, 29.1], [-6.5, 1.76, 29.89], [-8.65, 0.46, 8.58], [-2.17, -4.37, 7.8], [-2.16, -3.08, 10.14], [-8.64, 4.57, 10.27], [-4.32, -6.1, 12.41], [-2.16, -4.56, 12.38], [-2.16, -3.05, 14.56], [-4.32, -1.53, 14.56], [-4.32, -6.11, 16.72], [-2.16, -4.58, 16.72], [-2.16, -3.05, 18.88], [-4.32, -1.53, 18.88], [-4.32, -6.11, 21.04], [-2.16, -4.58, 21.04], [-2.16, -3.05, 23.2], [-4.32, -1.53, 23.2], [-4.31, -6.11, 25.35], [-2.16, -4.57, 25.38], [-2.15, -3.08, 27.59], [-4.32, -1.55, 27.47], [-4.3, -5.64, 29.16], [-2.11, -4.4, 29.92], [-4.33, -11.76, 8.58], [-6.49, -10.48, 7.8], [-6.48, -9.19, 10.14], [-4.32, -7.65, 10.27], [-4.32, 0.01, 12.41], [-6.48, -10.67, 12.38], [-6.48, -9.16, 14.56], [-8.64, -7.64, 14.56], [-4.32, 0.0, 16.72], [-2.16, 1.53, 16.72], [-6.48, -9.16, 18.88], [-8.64, -7.64, 18.88], [-4.32, 0.0, 21.04], [-2.16, 1.53, 21.04], [-6.48, -9.16, 23.2], [-8.64, -7.64, 23.2], [-4.32, 0.02, 25.33], [-6.48, -10.66, 25.39], [-6.5, -9.18, 27.6], [-8.65, -7.62, 27.49], [-4.36, 0.47, 29.09], [-6.54, -10.52, 29.91], [-8.65, -5.65, 8.58], [-10.81, -4.37, 7.8], [-10.8, -3.08, 10.14], [-8.64, -1.54, 10.27], [-4.32, -12.2, 12.41], [-10.8, -4.56, 12.38], [-10.8, -3.05, 14.56], [-4.32, -7.64, 14.56], [0.0, 0.0, 16.72], [-10.8, -4.58, 16.72], [-10.8, -3.05, 18.88], [-4.32, -7.64, 18.88], [0.0, 0.0, 21.04], [-10.8, -4.58, 21.04], [-10.8, -3.05, 23.2], [-4.32, -7.64, 23.2], [-4.32, -12.2, 25.34], [-10.8, -4.56, 25.4], [-10.81, -3.12, 27.64], [-4.32, -7.66, 27.52], [-4.34, -11.75, 29.19], [-10.81, -4.4, 30.02], [-10.86, -4.65, 52.68], [-3.34, -8.74, 51.18], [-9.82, -1.62, 49.82], [-10.9, -4.67, 49.35], [-8.73, -3.65, 47.82], [-10.89, -4.67, 46.17], [-9.81, -1.62, 46.16], [-3.33, -8.74, 44.48], [-9.81, -1.62, 42.8], [-10.89, -4.67, 42.8], [-8.73, -3.65, 41.11], [-10.89, -4.67, 39.44], [-9.81, -1.62, 39.43], [-3.34, -8.76, 37.79], [-9.84, -1.63, 36.2], [-10.88, -4.68, 35.83], [-8.74, -3.66, 34.5], [-9.56, -1.57, 32.81], [-8.7, 1.46, 52.68], [-1.18, -2.63, 51.18], [-7.66, 4.49, 49.82], [-8.74, 1.44, 49.35], [-6.57, 2.46, 47.82], [-8.73, 1.44, 46.17], [-7.65, 4.49, 46.16], [-1.17, -2.63, 44.48], [-7.65, 4.49, 42.8], [-8.73, 1.44, 42.8], [-6.57, 2.46, 41.11], [-8.73, 1.44, 39.44], [-7.65, 4.49, 39.43], [-1.16, -2.64, 37.78], [-7.62, 4.49, 36.2], [-8.73, 1.43, 35.72], [-6.52, 2.49, 34.51], [-7.82, 4.32, 32.81], [-2.22, -0.58, 52.68], [-3.34, 1.44, 51.18], [-5.5, -9.76, 49.82], [-2.26, -0.6, 49.35], [-4.41, -11.8, 47.82], [-2.25, -0.6, 46.17], [-5.49, -9.76, 46.16], [-3.33, 1.44, 44.48], [-5.49, -9.76, 42.8], [-2.25, -0.6, 42.8], [-4.41, -11.8, 41.11], [-2.25, -0.6, 39.44], [-5.49, -9.76, 39.43], [-3.33, 1.44, 37.8], [-5.51, -9.79, 36.22], [-2.2, -0.62, 35.77], [-4.35, -11.8, 34.47], [-4.93, -9.45, 32.99], [-8.7, -8.73, 52.68], [-9.82, -6.71, 51.18], [-7.66, -5.69, 49.82], [-8.74, -8.74, 49.35], [-6.57, -7.72, 47.82], [-8.73, -8.74, 46.17], [-7.65, -5.69, 46.16], [-9.81, -6.71, 44.48], [-7.65, -5.69, 42.8], [-8.73, -8.74, 42.8], [-6.57, -7.73, 41.11], [-8.73, -8.74, 39.44], [-7.65, -5.69, 39.43], [-9.79, -6.7, 37.79], [-7.61, -5.66, 36.23], [-8.71, -8.73, 35.87], [-6.54, -7.7, 34.55], [-8.03, -5.91, 32.97], [-4.38, -6.69, 52.68], [-5.5, -4.67, 51.18], [-3.34, -3.65, 49.82], [-4.42, -6.7, 49.35], [-2.25, -5.69, 47.82], [-4.41, -6.71, 46.17], [-3.33, -3.65, 46.16], [-5.49, -4.67, 44.48], [-3.33, -3.65, 42.8], [-4.41, -6.71, 42.8], [-2.25, -5.69, 41.11], [-4.41, -6.71, 39.44], [-3.33, -3.65, 39.43], [-5.47, -4.66, 37.81], [-3.29, -3.65, 36.24], [-4.41, -6.71, 35.88], [-2.29, -5.76, 34.49], [-3.88, -3.84, 33.02], [-6.54, -2.62, 52.68], [-7.66, -0.6, 51.18], [-5.5, 0.42, 49.82], [-6.58, -2.63, 49.35], [-4.41, -1.61, 47.82], [-6.57, -2.63, 46.17], [-5.49, 0.42, 46.16], [-7.65, -0.6, 44.48], [-5.49, 0.42, 42.8], [-6.57, -2.63, 42.8], [-4.41, -1.62, 41.11], [-6.57, -2.63, 39.44], [-5.49, 0.42, 39.43], [-7.67, -0.6, 37.79], [-5.51, 0.43, 36.25], [-6.59, -2.6, 35.82], [-4.4, -1.6, 34.58], [-4.97, 0.66, 33.02]], "largest_force_eV_per_A": 0.061}, "notes_on_the_results": {"warnings": ["Alone, the slab of Rb₂O has states deep in its gap, as a face that isn't fully reconstructed does. Its bare levels, the dipole and the work may therefore be far from a real surface's.", "In r²SCAN's narrower gaps the two crystals' bands overlap, so charge that passes between them may make the offsets too small."]}, "run_times": ["structure search with the learned potential PET-MAD and D3 (218 atoms): 251 s on 16 vCPUs (Intel Xeon).", "r²SCAN+rVV10 potentials and edges of a bulk crystal in our DFT code, 2 runs (2 to 3 atoms): 4 to 9 s each on 16 vCPUs (AMD EPYC, Intel Xeon).", "HSE06 band edges of a bulk crystal in our DFT code, 2 runs (2 to 3 atoms): 5 to 8 s each on 16 vCPUs (AMD EPYC).", "r²SCAN+rVV10 relaxation of a slab in our DFT code (218 atoms): 2,273 s on 60 vCPUs (AMD EPYC).", "r²SCAN+rVV10 single point of a slab in our DFT code (218 atoms): 810 s on 60 vCPUs (AMD EPYC).", "r²SCAN+rVV10 relaxation of a slab in our DFT code (110 atoms): 187 s on 16 vCPUs (Intel Xeon).", "r²SCAN+rVV10 single point of a slab in our DFT code (110 atoms): 69 s on 16 vCPUs (AMD EPYC).", "r²SCAN+rVV10 relaxation of a slab in our DFT code (108 atoms): 517 s on 16 vCPUs (AMD EPYC).", "r²SCAN+rVV10 single point of a slab in our DFT code (108 atoms): 241 s on 16 vCPUs (AMD EPYC)."]}